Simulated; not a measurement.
{"formula": "Sr6FeN5", "space_group": "P6_3/mcm", "property": "magnetic ground state among collinear orders", "method": {"name": "r²SCAN", "program": "dft", "known_error": "On insulators without a U in our tests, it told rightly whether a magnet has a net moment or is an antiferromagnet in 124 of 135, missed measured ordered moments by 0.4 μB on average, and gave an order to 9 of 22 that really have none. Its competing phases and elements may have used any of our builds. Put on one zero, their energies agreed within 0.13 meV per atom in nine of ten, but about one magnetic run in fifty ended in another state."}, "notes": ["The moments are spins alone, and a site's is that within a sphere whose radius is about 0.4 of its atom's shortest bond.", "A label such as N2 counts that element's sites, in the structure's order."], "caution": "Some of these results are doubtful; see the notes after them.", "structure": {"cell": {"a": 6.606, "c": 13.06}, "sites": [["Sr", "12k", 0.3975, 0, 0.1221], ["Fe", "2a", 0, 0, 0.25], ["N", "4d", "1/3", "2/3", 0], ["N", "6g", 0.727, 0, 0.25]], "relaxed_in": "r²SCAN", "starting_structure": "a guess, made by putting other elements into another crystal's structure, and relaxing or resizing it with learned potentials"}, "values": {"magnetic_order": "antiferromagnetic", "kind_of_order_is_decided_in_this_method": false, "net_moment_μB_per_formula_unit": 0.0, "site_moments_μB": {"Fe": [2.19, -2.19], "N2": [0.08, -0.08]}, "list_of_orders_from_another_structure_or_filling": [{"order": "parallel spins", "energy_meV_per_magnetic_atom": 0}, {"order": "spins opposed in half of the Fe–Fe pairs at 6.54 Å and none at 6.61 Å", "energy_meV_per_magnetic_atom": 3.0}, {"order": "the ground state's order (spins opposed in all of the Fe–Fe pairs at 6.54 Å and none at 6.61 Å)", "energy_meV_per_magnetic_atom": 4.1}, {"order": "spins opposed in half of the Fe–Fe pairs at 6.54 Å and 1/3 at 6.61 Å", "energy_meV_per_magnetic_atom": 6.5}]}, "ground_state": {"method": "r²SCAN", "program": "dft", "energy_above_hull_meV_per_atom": 19}, "notes_on_the_results": {"notes": ["The lowest orders lie so close that the rougher and the final runs rank them differently, so the kind of order isn't decided.", "By their coarse meshes of k-points, the list's energies can be several meV off.", "The runs in the list of orders had another structure, spin state or filling of the orbitals than the ground state, so their energies don't measure the coupling of its spins.", "Spins are opposed in all of the Fe–Fe pairs at 6.53 Å and in none at 6.61 Å. The spins form alternating (001) layers, 6.5 Å apart. With its spins parallel, the net moment is 3.00 μB per formula unit, which counts the spin outside the spheres too.", "This is the lowest state found from 15 collinear starts. The list's distances and energies, per Fe, are from rougher runs with fewer k-points, on the structure to which parallel spins first relaxed. With the two compared states relaxed and with the full k-points, this state lies 1.3 meV per Fe below parallel spins. The list leaves out further states, from +22 up. In the list, the states at 0, +3.0 and +4.1 are metals.", "Parallel spins gain 51 meV per Fe on leaving the crystal's symmetry, under which the electrons share a degenerate level's orbitals equally. That comes from filling some of those orbitals rather than others, together with the distortion, and mostly from the filling if the atoms hardly move. The comparison of the orders allows for it.", "A distortion to a lower symmetry shifts atoms by up to 0.09 Å, which is averaged out in the structure that is given.", "Without a U, the gap in r²SCAN of a compound with moments on an open d shell can be several times too narrow."]}}